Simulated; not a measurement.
{"formula": "Ni4AlSi", "space_group": "Pmc2_1", "property": "plasma frequency and Fermi velocity", "method": {"name": "r²SCAN", "program": "The DFT code and BoltzTraP2 26.3.1", "known_error": "In our tests on 28 metals, its plasma frequencies missed the measured ones by 13% in the median and were mostly too high, most of all in the magnets Fe and FeSn, at 1.7 and 2.6 times the measured."}, "notes": ["BoltzTraP2 interpolated the bands from 665 irreducible k-points. The sums over the Fermi surface are at 300 K, without spin–orbit coupling. The plasma frequency is Drude's, unscreened. All electrons are taken to have one mean free path λ, which isn't calculated. Correlations that make electrons heavier are left out."], "values": {"plasma_frequency_eV": 2.83, "rms_fermi_velocity_1e5_m_per_s": 3.09, "resistivity_times_mean_free_path_1e-16_ohm_m2": 20.6, "lowest_plasma_frequency_eV": 2.36, "highest_plasma_frequency_eV": 3.54, "resistivity_times_mean_free_path_along_best_axis_1e-16_ohm_m2": 13.4, "resistivity_times_mean_free_path_along_worst_axis_1e-16_ohm_m2": 30.2}, "structure": {"cell": {"a": 3.72, "b": 7.182, "c": 4.893}, "sites": [["Ni", "2a", 0, 0.0333, 0], ["Ni", "2a", 0, 0.3057, 0.3776], ["Ni", "2b", 0.5, 0.172, 0.7027], ["Ni", "2b", 0.5, 0.4757, 0.1176], ["Al", "2a", 0, 0.3586, 0.8604], ["Si", "2b", 0.5, 0.1511, 0.228]], "relaxed_in": "r²SCAN", "starting_structure": "a guess, made by putting other elements into another crystal's structure, and relaxing or resizing it with learned potentials"}, "ground_state": {"method": "r²SCAN", "program": "dft", "energy_above_hull_meV_per_atom": 0, "magnetic_order": "none"}, "notes_on_the_results": {"notes": ["The plasma frequency is 3.54 eV along a, 2.43 along b and 2.36 along c, with a root mean square of 2.83. On their own k-mesh, these sums have 0.35 states per eV and atom at the Fermi level.", "The resistivity times λ is 13.4 × 10⁻¹⁶ Ω m² along a, 26.4 along b and 30.2 along c, with a harmonic mean of 20.6."]}, "run_times": {"this_property": ["r²SCAN single point with band energies, 5 runs (12 atoms, 336 k-points): from 13 s (bands at 108 k-points) to 26 s (bands at 665 k-points) on 16 vCPUs (AMD EPYC), summing to 1.7 min.", "BoltzTraP2, band interpolation and Boltzmann transport, 3 runs (12 atoms, 6 bands): from 5 s (108 irreducible k-points) to 10 s (665 irreducible k-points) on 4 vCPUs (Intel Xeon), summing to 20 s.", "Together these used 29 vCPU-minutes."]}}